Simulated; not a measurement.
{"property": "nucleation of a metal on a surface: a small cluster, flat against heaped", "metal": "Cu", "atoms": 2, "substrate": "Mo(110), with half a layer of O in threefold hollows (2×1)", "series": ["Cu clusters on Mo(110), with half a layer of O in threefold hollows (2×1), by the number of atoms", "Clusters of 2 atoms on Mo(110), with half a layer of O in threefold hollows (2×1), by the metal", "Clusters of 2 Cu atoms, by the substrate"], "slab": "The slab was cut from the bulk crystal, with 4 atomic layers. The lowest 2 are held at the bulk's places. Its cell has 72 atoms. The pattern of O is borrowed from W(110).", "method": "Plane-wave PAW DFT, with a dipole correction, a 3×3 k-mesh and 0.15 eV of Gaussian smearing, from which the energies are extrapolated to none. r²SCAN+rVV10 (cutoff 570 eV) chose the structures. RPBE (510 eV) and PBEsol (510 eV) relaxed those again wherever they give a value, with no wider search. All are on r²SCAN+rVV10's lattice. In the DFT code each final energy had a search for lower electronic states with collinear spins, which doesn't try every magnetic order. There is no spin–orbit, zero-point or thermal term, and no vibrations were calculated. The free atom is in each method's lowest state, which needn't be the real atom's.", "search": "The learned potentials PET-MAD-S v1.6.0 and PET-OMat-S v1.0.0 (with D3) and a third one relaxed 366 random, grown and altered starts, and any that split or came within 4.3 Å of its periodic image was dropped. r²SCAN+rVV10 at 450 eV on a 2×2 k-mesh shifted off Γ began to relax 8 of their low structures, and went on with 4, of which 2 had the full settings. A potential also chose some of the relaxations' steps, but every structure here ends on DFT's own forces (at most 0.06 eV/Å, or 0.08 in the other relaxed methods).", "definitions": "A cluster is heaped if an atom sits on top of others, or stands over 1.2 Å above one and clearly further from the slab, so an upright one counts. Any other is called flat, and can be tilted, puckered or even three-dimensional. Either may be a saddle. One under which a bond of the slab has parted counts apart, as reacted. Reactions, alloying and defects weren't searched for. But for their difference, the energies are of the lower of flat and heaped, and a positive binding is a gain.", "known_errors": "This method missed our own marks against measurements. In r²SCAN+rVV10, dimers' binding on metals had a median error of 47% (0.09 eV; always guessing the measured median gives 34%), too strong in 6 of 14, with the right sign in 10 of 11 changes over 0.1 eV. Lone atoms' binding, nearly all on metals, had a median error of 26% (0.53 eV; always guessing the measured median gives 15%), too strong in 21 of 26, with the right sign in 48 of 62 changes over 0.1 eV. Whether the flat cluster of six is the lower gave the observed wetting in 50 of 59 pairs, and wrongly said 'wets' in 9 and 'does not wet' in 0, while guessing that metals alone are wetted gets 50. No nitride, silica or passivated face was among these. A search of twice the effort from another seed, on 25 random pairs of this sort, ended over 0.1 eV lower for 8 of 129 structures and as much higher for 1 (by at most 1.2 eV, or 11% of that one's binding against free atoms). It found 6 forms that the first hadn't, and missed 3. With a denser mesh (and a metal one layer thicker) or a wider sheet, the binding per atom of 12 clusters of four against free atoms moved by at most 0.09 eV (2%). Heaped less flat moved by at most 0.11 eV (10% of its mean size), but for one case whose new search missed the lowest heap, by 2.0 eV.", "doubts": ["Some of these results are doubtful; see the notes after them."], "energies_eV": {"binding per atom, against lone adatoms": {"r²SCAN+rVV10": 0.2, "RPBE": 0.15, "PBEsol": 0.2}, "binding of the last atom, against a lone adatom": {"r²SCAN+rVV10": 0.4, "RPBE": 0.3, "PBEsol": 0.39}, "energy per atom over the bulk metal": {"r²SCAN+rVV10": 0.93, "RPBE": 0.74, "PBEsol": 0.87}, "binding per atom, against free atoms": {"r²SCAN+rVV10": 3.21, "RPBE": 2.3, "PBEsol": 3.21}}, "agreement_on_the_sign": {"binding per atom, against lone adatoms": "all 3 methods agree"}, "forms_not_found": {"heaped": "Of the heaped structures that r²SCAN+rVV10 followed, 1 became flat."}, "reacted_over_the_lowest_intact_in_r²SCAN+rVV10_eV": -0.32, "structures_in_r²SCAN+rVV10": {"surface_cell_ang": [[10.89, 0.0], [-3.63, 10.27]], "flat": {"shape": "a line", "raised_atoms": 0, "distances_between_neighbours_ang": [2.46], "each_atom's_nearest_in_the_slab_ang": ["Mo 2.58, Mo 2.60, Mo 2.63, O 2.79", "Mo 2.49, Mo 2.59, O 2.62, Mo 2.82"], "heights_over_the_clean_slab's_highest_atom_but_H_ang": [0.84, 0.82], "largest_move_of_a_slab_atom_but_H_ang": 0.13, "bader_charge_e": -0.06, "atoms'_Hirshfeld_moments_muB": [0.0, 0.0], "moment_of_the_cell_muB": 0.0, "work_function_eV": 4.7, "binding_within_the_cluster_lifted_off_and_frozen_eV": 2.0, "binding_of_that_frozen_cluster_to_the_slab_eV": 4.41, "distance_to_its_periodic_image_ang": 8.4, "atoms_from_its_middle_ang": ["Cu -0.34 1.18 0.01", "Cu 0.34 -1.18 -0.01"], "nearest_slab_atoms_ang": ["Mo 1.09 0.17 -1.95", "Mo -1.56 -0.02 -1.92", "Mo -0.65 -2.60 -1.95", "Mo 0.18 2.73 -2.02", "O -2.11 -1.69 -0.80", "O -2.99 0.93 -0.80", "Mo 1.96 -2.44 -1.94", "O 2.61 0.99 -0.79", "Mo -2.41 2.57 -1.91", "O 1.62 3.54 -0.81", "O 3.43 -1.61 -0.81"]}, "reacted": {"shape": "a line", "distances_between_neighbours_ang": [2.5], "each_atom's_nearest_in_the_slab_ang": ["Mo 2.50, Mo 2.57, Mo 2.78", "Mo 2.50, Mo 2.57, Mo 2.79"], "heights_over_the_clean_slab's_highest_atom_but_H_ang": [0.8, 0.78], "slab_bonds_parted": {"Mo–O": 4}, "largest_move_of_a_slab_atom_but_H_ang": 1.81, "bader_charge_e": -0.2, "atoms'_Hirshfeld_moments_muB": [0.0, 0.0], "moment_of_the_cell_muB": 0.0, "work_function_eV": 4.74, "distance_to_its_periodic_image_ang": 8.4, "atoms_from_its_middle_ang": ["Cu -0.36 1.20 0.01", "Cu 0.36 -1.20 -0.01"], "nearest_slab_atoms_ang": ["Mo -1.32 -0.06 -1.92", "Mo 1.30 0.10 -1.93", "Mo -0.41 -2.66 -1.98", "Mo 0.40 2.66 -1.97", "Mo 2.17 -2.53 -1.91", "Mo -2.18 2.53 -1.91", "O 1.84 3.46 -0.79", "O -1.86 -3.44 -0.79", "O 2.79 0.90 -0.77", "O -2.80 -0.88 -0.77", "O 3.63 -1.69 -0.79"]}}, "lone_adatom": {"binding_against_the_free_atom_eV": {"r²SCAN+rVV10": 3.0, "RPBE": 2.15, "PBEsol": 3.01}, "in_r²SCAN+rVV10": {"each_atom's_nearest_in_the_slab_ang": ["Mo 2.54, Mo 2.57, Mo 2.65, O 2.75"], "heights_over_the_clean_slab's_highest_atom_but_H_ang": [0.79], "largest_move_of_a_slab_atom_but_H_ang": 0.07, "bader_charge_e": -0.01, "atoms'_Hirshfeld_moments_muB": [0.0], "moment_of_the_cell_muB": 0.0, "work_function_eV": 4.8}}, "free_atom's_unpaired_electrons": {"r²SCAN+rVV10": 1.0, "RPBE": 1.0, "PBEsol": 1.0}, "bulk_metal_cohesive_energy_eV": {"r²SCAN+rVV10": 4.14, "RPBE": 3.04, "PBEsol": 4.08}, "clean_slab_in_r²SCAN+rVV10": {"work_function_eV": 5.16}, "notes_on_the_results": {"doubts": ["With 2 Cu a reacted structure lies lower in r²SCAN+rVV10, so the intact ones that the energies use are only metastable."]}, "run_times": ["relaxations with a learned potential, and not DFT, 4 runs (73 to 74 atoms): 1 to 12 s each on one shared H100.", "search for a cluster's structures on the learned potential PET-MAD-S v1.6.0, 2 runs (73 to 74 atoms): 91 to 212 s each on 8 vCPUs (Intel Xeon).", "search for a cluster's structures on the learned potential PET-OMat-S v1.0.0, 2 runs (73 to 74 atoms): 195 to 590 s each on 8 vCPUs (AMD EPYC, Intel Xeon).", "r²SCAN+rVV10 points of a first look at a cluster, in the DFT code, 3 runs (73 to 74 atoms): 76 to 180 s each on 8 vCPUs (AMD EPYC, Intel Xeon).", "r²SCAN+rVV10 points of a first look at a cluster (first steps chosen on PET-MAD-S v1.6.0, corrected to them), in the DFT code, 3 runs (73 to 74 atoms): 94 to 145 s each on 8 vCPUs (AMD EPYC, Intel Xeon).", "r²SCAN+rVV10 points of a first look at a cluster (first steps chosen on PET-OMat-S v1.0.0, corrected to them), in the DFT code, 6 runs (73 to 74 atoms): 86 to 182 s each on 8 vCPUs (AMD EPYC, Intel Xeon).", "r²SCAN+rVV10 points that relax a cluster (first steps chosen on PET-OMat-S v1.0.0, corrected to them), in the DFT code, 4 runs (73 to 74 atoms): 253 to 831 s each on 8 vCPUs (AMD EPYC, Intel Xeon).", "r²SCAN+rVV10 points that relax a cluster, with the search for lower states (first steps chosen on PET-MAD-S v1.6.0, corrected to them), in the DFT code, 2 runs (73 to 74 atoms): 713 to 1,010 s each on 16 vCPUs (AMD EPYC).", "r²SCAN+rVV10 points that relax a cluster, with the search for lower states (first steps chosen on PET-OMat-S v1.0.0, corrected to them), in the DFT code (74 atoms): 984 s on 16 vCPUs (AMD EPYC).", "RPBE points that relax a cluster, with the search for lower states (first steps chosen on PET-MAD-S v1.6.0, corrected to them), in the DFT code, 2 runs (73 to 74 atoms): 354 to 375 s each on 16 vCPUs (AMD EPYC).", "PBEsol points that relax a cluster, with the search for lower states (first steps chosen on PET-MAD-S v1.6.0, corrected to them), in the DFT code, 2 runs (73 to 74 atoms): 314 to 369 s each on 16 vCPUs (AMD EPYC).", "r²SCAN+rVV10 single points of a cluster lifted off its slab, with the search for lower states, in the DFT code (2 atoms): 43 s on 8 vCPUs (AMD EPYC).", "r²SCAN+rVV10 relaxation of a clean slab (72 atoms): 692 s on 16 vCPUs (AMD EPYC).", "test of whether clusters break a slab's bonds, on the learned potential PET-MAD-S v1.6.0 (76 atoms): 90 s on 4 vCPUs (Intel Xeon).", "test of whether clusters break a slab's bonds, on the learned potential PET-OMat-S v1.0.0 (76 atoms): 131 s on 4 vCPUs (Intel Xeon).", "drawing of a cluster's random starts, 14 runs (73 to 78 atoms): 1 to 3 s each on 4 vCPUs (Intel Xeon).", "RPBE relaxation of a clean slab, 2 runs (72 atoms): 84 to 401 s each on 16 vCPUs (AMD EPYC).", "PBEsol relaxation of a clean slab, 2 runs (72 atoms): 57 to 295 s each on 16 vCPUs (AMD EPYC).", "r²SCAN+rVV10 single point of a clean slab, with the search for lower states, in the DFT code (72 atoms): 1,004 s on 16 vCPUs (Intel Xeon).", "r²SCAN+rVV10 states of a free atom in the DFT code (1 atoms): 40 s on 8 vCPUs (AMD EPYC).", "r²SCAN+rVV10 relaxation of a bulk metal in the DFT code (1 atoms): 10 s on 8 vCPUs (AMD EPYC).", "RPBE single point of a clean slab, with the search for lower states, in the DFT code (72 atoms): 368 s on 16 vCPUs (AMD EPYC).", "RPBE states of a free atom in the DFT code (1 atoms): 12 s on 8 vCPUs (AMD EPYC).", "RPBE relaxation of a bulk metal in the DFT code (1 atoms): 8 s on 8 vCPUs (AMD EPYC).", "PBEsol single point of a clean slab, with the search for lower states, in the DFT code (72 atoms): 280 s on 16 vCPUs (AMD EPYC).", "PBEsol states of a free atom in the DFT code (1 atoms): 11 s on 8 vCPUs (AMD EPYC).", "PBEsol relaxation of a bulk metal in the DFT code (1 atoms): 8 s on 8 vCPUs (AMD EPYC)."]}